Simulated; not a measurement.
{"property": "how strain changes a point defect's energies", "host": "α-quartz", "formula": "SiO2", "defect": "S on a site of O paired with an interstitial F", "symbol": "S_O–F_i", "method": "Plane-wave PAW DFT, in a supercell of 144 sites with one k-point away from Γ, Gaussian smearing of 0.01 eV and no symmetry, at 0 K and without vibrations, dispersion or spin–orbit coupling. Each charge starts from its own lowest site, structure and spin, which a search of many sites, rebonded shapes and random moves had found in r²SCAN and HSE06, without strain and with an older build. HSE06 relaxed the atoms to 0.005 eV/Å without strain, and to 0.01 at each strain of the series. DD-r²SCAN and r²SCAN each moved the atoms again, without strain. Each method has its own lattice and elastic constants, and its cutoff's middle is 510 eV in HSE06, 570 eV in DD-r²SCAN and 570 eV in r²SCAN. DD-r²SCAN is a dielectric-dependent global hybrid on r²SCAN, whose 41.7% of exact exchange is the inverse of r²SCAN's optical permittivity. G₀W₀ gives only the slope of the host's gap, on r²SCAN's orbitals and lattice and among 4×4×2 k-points, and warned that its gap or screening isn't converged. Each relaxed cell was searched for lower electronic states, with an open shell's net spin held. A strained one starts from the unstrained structure and magnetic order, so another form may come lower under strain. Dipoles come from the stress less the perfect supercell's, averaged over the defect's own symmetry. Charged formation energies have Kumagai and Oba's correction, with r²SCAN's static permittivity and its slope in the strain. Their dipoles take the band edge's own slope, in place of the program's estimated offset.", "known_error": "Against measurements, and as a share of their mean size, HSE06 missed the volumes of 12 dopants in Si, Ge, GaAs and diamond by 20% on average, the pressure shifts of 16 levels in Si, Ge, GaAs and InP by 19%, and the traceless dipoles of 6 defects in Si and diamond by 26%, with every clear sign right. Most of those levels' shifts are largely the band's own. No other host was checked, and so no oxide or nitride.", "definitions": "Strain and stress are positive in tension. The conventional cell's a lies along x and its b in the plane of x and y, and tensors are listed as xx, yy, zz, yz, xz and xy. The elastic dipole is minus the formation energy's slope in the strain, with the atoms' chemical potentials fixed. The relaxation volume is that energy's slope in the pressure, where 1 Å³ is 6.24 meV/GPa. It's the crystal's change of volume at a fixed number of sites. An atom's listed neighbours are only its nearest, and may leave out bonds that are over about a tenth longer. A charged defect's values depend on where its electrons go, and have the Fermi level tied to the valence band's top unless they name the conduction band. Where a strain splits either edge, dipoles and slopes take its mean, while the series takes the highest valence state and the lowest conduction one. Under biaxial strain the crystal is a film on the named plane with a free face, and under uniaxial stress a bar along the named direction with free sides, both by linear elasticity. Slopes are for the printed orientation under each equivalent plane or direction. The series takes at each sign the one that lowers the energy most, as if the defect could turn. Each charge is oriented and turned by itself, so the difference of two charges' printed slopes needn't be a level's. The values hold only for the printed form and its copies under the host's symmetry. Any form on an unlike site or along an unlike bond wasn't strained, though it can lie close in energy and have slopes of the other sign.", "notes": ["In this host relaxation volumes, and the slopes that follow from them, can depend on the supercell's size. In r²SCAN a larger supercell changed 5 of 14 tested states' relaxation volumes in this host by 12 to 26%.", "A charged state's volume from the pressure series' energies is rough in this host. A level that involves a strongly relaxed state can depend on the cell. ", "By the search it can also take the charge +3, at which it wasn't strained.", "All the methods share a supercell and k-point that needn't have the host's symmetry. Where an unpaired electron has nearly equal orbitals to choose from, that can pick one or turn the dipole.", "At a biaxial strain of +2% in HSE06, the charge -1 may have changed its form, as an atom moved 0.86 Å."], "host_crystal": {"space_group": "P3_221", "a_b_c_Å": {"HSE06": [4.982, 4.982, 5.467], "DD-r²SCAN": [4.904, 4.904, 5.392], "r²SCAN": [4.919, 4.919, 5.416]}, "volume_per_atom_Å3": {"HSE06": 13.06, "DD-r²SCAN": 12.48, "r²SCAN": 12.61}, "bulk_modulus_GPa": {"HSE06": 32, "DD-r²SCAN": 36, "r²SCAN": 38}, "elastic_constants_in_HSE06_GPa": {"C11": 87, "C12": -3, "C13": 7, "C14": 20, "C24": -20, "C33": 94, "C44": 55, "C56": 20, "C66": 45}, "band_gap_eV": {"HSE06": 7.7, "DD-r²SCAN": 10.63, "r²SCAN": 6.61}, "gap_under_pressure_meV_per_GPa": {"HSE06": 105.0, "DD-r²SCAN": 129.0, "r²SCAN": 93.1, "G₀W₀": 77.2}, "dipole_to_add_per_unit_charge_for_the_conduction_band_in_HSE06_eV": [3.5, 3.5, 3.0, 0.0, 0.0, 0.0]}, "states": [{"charge": 1, "net_spin_μB": 0, "structure_in_HSE06": {"point_group_within_0.1_Å": "1", "in_words": "One F lies between the sites, with 1 S at 1.60 Å. One S has 1 F at 1.60 Å and 2 Si at 2.23 to 2.24 Å, and lies 0.54 Å from a site of O, which in the perfect crystal has 2 neighbours at a mean 1.61 Å. The host's other largest moves are Si by 0.44 Å, O by 0.43 Å, Si by 0.38 Å and O by 0.32 Å.", "nearest_atoms_Å": ["F -0.63 -0.05 -0.49", "S 0.63 0.05 0.49", "Si 1.05 2.18 -0.02", "Si -0.71 -0.46 2.20", "O -1.53 -1.56 1.40", "O 2.48 1.99 -0.65"]}, "Bader_charges_and_volumes_in_HSE06": "F -0.69 e and 10.9 Å³; S -0.05 e and 22.0 Å³; the perfect host's O -1.68 e and 18.2 Å³; the perfect host's Si +3.35 e and 2.7 Å³", "elastic_dipole_eV": {"HSE06": [1.2, 7.0, 5.4, -3.1, 0.8, 0.8], "DD-r²SCAN": [2.2, 8.1, 6.5, -3.0, 0.6, 0.4], "r²SCAN": [2.9, 8.4, 7.0, -2.8, 0.3, 0.2]}, "relaxation_volume_Å3": {"HSE06": 22.5, "DD-r²SCAN": 24.7, "r²SCAN": 25.3}, "relaxation_volume_with_the_Fermi_level_at_the_conduction_band_Å3": {"HSE06": 39.3, "DD-r²SCAN": 45.4, "r²SCAN": 40.2}, "slopes_of_the_formation_energy": {"meV_per_%_of_biaxial_strain": {"(0 0 1)": {"HSE06": -75, "DD-r²SCAN": -93, "r²SCAN": -97}}, "meV_per_%_of_strain_under_uniaxial_stress": {"[1 0 0]": {"HSE06": -17, "DD-r²SCAN": -18, "r²SCAN": -18}, "[1 1 0]": {"HSE06": -50, "DD-r²SCAN": -52, "r²SCAN": -53}, "[0 1 0]": {"HSE06": -40, "DD-r²SCAN": -49, "r²SCAN": -50}}}}, {"charge": 0, "net_spin_μB": 1, "structure_in_HSE06": {"point_group_within_0.04_Å": "1", "in_words": "One F lies between the sites, with 1 Si at 1.58 Å. One S has 1 Si at 2.09 Å, and lies 0.69 Å from a site of O, which in the perfect crystal has 2 neighbours at a mean 1.61 Å. One Si lies between the sites, with 1 F at 1.58 Å and 3 O at 1.61 Å. A site of Si, which in the perfect crystal has 4 neighbours at a mean 1.61 Å, is empty, with 1 O at 1.53 Å, 2 O at 1.69 to 1.73 Å and 1 S at 1.93 Å from its middle. In all, the count of empty sites is 1, and that of guests and atoms off their own sites 4. The host's other largest moves are O by 0.38 Å, O by 0.37 Å, O by 0.35 Å and O by 0.35 Å. The largest moments, in μB, are 0.79 on S.", "nearest_atoms_Å": ["Si -0.60 0.02 -0.05", "F -1.74 0.73 0.79", "O 0.69 0.81 0.48", "S 1.64 -1.24 -1.03", "O -0.74 -1.51 0.43", "O -1.03 0.27 -1.57", "Si 2.78 -0.12 -2.37", "O -3.18 1.27 2.74", "O -2.53 -1.34 2.36", "O 2.91 -1.13 -3.62"]}, "Bader_charges_and_volumes_in_HSE06": "F -0.89 e and 13.1 Å³; S -0.71 e and 27.4 Å³; Si +3.35 e and 2.7 Å³", "elastic_dipole_eV": {"HSE06": [11.6, 6.3, 5.9, 0.9, -5.5, 1.1], "DD-r²SCAN": [13.1, 8.4, 7.3, 0.4, -5.2, 1.3], "r²SCAN": [12.6, 8.6, 7.3, -0.4, -4.1, 1.6]}, "relaxation_volume_Å3": {"HSE06": 40.3, "DD-r²SCAN": 43.6, "r²SCAN": 40.8}, "slopes_of_the_formation_energy": {"meV_per_%_of_biaxial_strain": {"(0 0 1)": {"HSE06": -170, "DD-r²SCAN": -204, "r²SCAN": -195}}, "meV_per_%_of_strain_under_uniaxial_stress": {"[1 0 0]": {"HSE06": -105, "DD-r²SCAN": -112, "r²SCAN": -106}, "[1 1 0]": {"HSE06": -97, "DD-r²SCAN": -106, "r²SCAN": -98}, "[0 1 0]": {"HSE06": -41, "DD-r²SCAN": -43, "r²SCAN": -41}}}}, {"charge": -1, "net_spin_μB": 0, "structure_in_HSE06": {"point_group_within_0.1_Å": "1", "in_words": "One F lies between the sites, with 1 Si at 1.67 Å. One S has 1 Si at 2.03 Å and 1 Si at 2.32 Å, and lies 0.55 Å from a site of O, which in the perfect crystal has 2 neighbours at a mean 1.61 Å. The host's other largest moves are Si by 0.63 Å, O by 0.41 Å, O by 0.33 Å and O by 0.30 Å.", "nearest_atoms_Å": ["F -1.85 0.61 0.61", "S 1.72 -0.66 -0.61", "Si -0.35 0.17 0.02", "Si 2.78 0.24 -2.09", "O -0.49 -1.34 0.67", "O -2.36 -1.09 2.59", "O -3.48 -0.29 -1.23"]}, "Bader_charges_and_volumes_in_HSE06": "F -0.89 e and 12.3 Å³; S -1.41 e and 29.5 Å³", "elastic_dipole_eV": {"HSE06": [9.2, 8.1, 7.8, 0.6, -2.5, 2.4], "DD-r²SCAN": [10.8, 9.3, 9.1, 0.2, -1.9, 2.6], "r²SCAN": [10.9, 9.2, 9.2, -0.1, -1.7, 2.5]}, "relaxation_volume_Å3": {"HSE06": 42.1, "DD-r²SCAN": 43.4, "r²SCAN": 41.3}, "relaxation_volume_with_the_Fermi_level_at_the_conduction_band_Å3": {"HSE06": 25.3, "DD-r²SCAN": 22.8, "r²SCAN": 26.4}, "slopes_of_the_formation_energy": {"meV_per_%_of_biaxial_strain": {"(0 0 1)": {"HSE06": -161, "DD-r²SCAN": -186, "r²SCAN": -180}}, "meV_per_%_of_strain_under_uniaxial_stress": {"[1 0 0]": {"HSE06": -80, "DD-r²SCAN": -87, "r²SCAN": -85}, "[1 1 0]": {"HSE06": -106, "DD-r²SCAN": -108, "r²SCAN": -101}, "[0 1 0]": {"HSE06": -46, "DD-r²SCAN": -43, "r²SCAN": -39}}}}], "levels": [{"transition": "(+1/0)", "above_the_valence_band_eV": {"HSE06": 2.19, "DD-r²SCAN": 3.7, "r²SCAN": 1.34}, "growth_of_its_distance_from_the_valence_band_meV_per_GPa": {"HSE06": 111, "DD-r²SCAN": 118, "r²SCAN": 97}, "growth_of_its_distance_from_the_conduction_band_meV_per_GPa": {"HSE06": -6, "DD-r²SCAN": 11, "r²SCAN": -4}}, {"transition": "(0/-1)", "above_the_valence_band_eV": {"HSE06": 3.7, "DD-r²SCAN": 5.53, "r²SCAN": 2.87}, "growth_of_its_distance_from_the_valence_band_meV_per_GPa": {"HSE06": 11, "DD-r²SCAN": -1, "r²SCAN": 3}, "growth_of_its_distance_from_the_conduction_band_meV_per_GPa": {"HSE06": 94, "DD-r²SCAN": 130, "r²SCAN": 90}}], "agreement_of_the_methods": "Each of the defect's volumes and slopes has 3 methods. Of the 21 that aren't close to zero, they differ on the sign of 2 (the shift of (+1/0) from the conduction band and the shift of (0/-1) from the valence band), and their range is a median 13% of the largest size. They differ on the order of the charges' volumes.", "series_in_HSE06": {"hydrostatic_pressure": {"volume_change_%": [-1.5, 0.0, 1.5], "pressure_GPa": [0.52, 0.0, -0.45], "band_gap_eV": [7.754, 7.702, 7.649], "charge_+1": {"change_in_formation_energy_meV": [73, 0, -60], "the_same_at_the_conduction_band_meV": [125, 0, -113], "mean_distance_from_F_to_its_1_nearest_S_Å": [1.604, 1.603, 1.603], "mean_distance_from_S_to_its_1_nearest_F_Å": [1.604, 1.603, 1.603]}, "charge_0": {"change_in_formation_energy_meV": [126, 0, -114], "mean_distance_from_F_to_its_1_nearest_Si_Å": [1.585, 1.583, 1.581], "mean_distance_from_S_to_its_1_nearest_Si_Å": [2.088, 2.088, 2.088]}, "charge_-1": {"change_in_formation_energy_meV": [131, 0, -123], "mean_distance_from_F_to_its_1_nearest_Si_Å": [1.668, 1.669, 1.668], "mean_distance_from_S_to_its_1_nearest_Si_Å": [2.028, 2.03, 2.032]}, "(+1/0)_above_the_valence_band_eV": [2.245, 2.138], "(0/-1)_above_the_valence_band_eV": [3.706, 3.701, 3.692]}, "biaxial_strain_on_(0 0 1)": {"strain_%": [-2.0, -1.0, 0.0, 1.0, 2.0], "stress_GPa": [-1.82, -0.88, 0.0, 0.78, 1.53], "volume_change_per_unit_strain": 1.85, "band_gap_eV": [7.834, 7.768, 7.702, 7.633, 7.55], "rise_of_the_valence_top_beyond_its_mean_slope_meV": [-1, -1, 0, 4, 21], "charge_+1": {"change_in_formation_energy_meV": [177, 82, 0, -64, -97], "the_same_at_the_conduction_band_meV": [309, 148, 0, -133, -249], "mean_distance_from_F_to_its_1_nearest_S_Å": [1.603, 1.603, 1.603, 1.604, 1.604], "mean_distance_from_S_to_its_1_nearest_F_Å": [1.603, 1.603, 1.603, 1.604, 1.604]}, "charge_0": {"change_in_formation_energy_meV": [366, 177, 0, -160, -294], "mean_distance_from_F_to_its_1_nearest_Si_Å": [1.59, 1.586, 1.583, 1.581, 1.579], "mean_distance_from_S_to_its_1_nearest_Si_Å": [2.091, 2.089, 2.088, 2.086, 2.086]}, "charge_-1": {"change_in_formation_energy_meV": [344, 168, 0, -156, -329], "mean_distance_from_F_to_its_1_nearest_Si_Å": [1.666, 1.667, 1.669, 1.667, 1.658], "mean_distance_from_S_to_its_1_nearest_Si_Å": [2.026, 2.028, 2.03, 2.032, 2.038]}, "(0/-1)_above_the_valence_band_eV": [3.678, 3.692, 3.701, 3.705, 3.666]}, "uniaxial_stress_along_[1 0 0]_unless_another_is_named": {"strain_%": [-1.0, 0.0, 1.0], "stress_GPa": [-0.8, 0.0, 0.8], "volume_change_per_unit_strain": 0.89, "band_gap_eV": [7.733, 7.702, 7.657], "rise_of_the_valence_top_beyond_its_mean_slope_meV": [0, 0, 13], "charge_+1": {"direction": ["[1 0 0]", null, "[1 1 0]"], "change_in_formation_energy_meV": [20, 0, -37], "the_same_at_the_conduction_band_meV": [50, 0, -82], "mean_distance_from_F_to_its_1_nearest_S_Å": [1.602, 1.603, 1.603], "mean_distance_from_S_to_its_1_nearest_F_Å": [1.602, 1.603, 1.603]}, "charge_0": {"direction": ["[0 1 0]", null, "[1 0 0]"], "change_in_formation_energy_meV": [44, 0, -106], "mean_distance_from_F_to_its_1_nearest_Si_Å": [1.584, 1.583, 1.58], "mean_distance_from_S_to_its_1_nearest_Si_Å": [2.088, 2.088, 2.087]}, "charge_-1": {"direction": ["[0 1 0]", null, "[1 1 0]"], "change_in_formation_energy_meV": [47, 0, -122], "mean_distance_from_F_to_its_1_nearest_Si_Å": [1.667, 1.669, 1.666], "mean_distance_from_S_to_its_1_nearest_Si_Å": [2.029, 2.03, 2.031]}, "(0/-1)_above_the_valence_band_eV": [3.703, 3.701, 3.685]}}, "run_times": ["HSE06 relaxation and search for lower states of the perfect supercell, in the DFT code (144 atoms): 24 s on one H200.", "HSE06 relaxation and search for lower states, in the DFT code, 4 runs (145 atoms): 25 to 55 s each on one H100.", "HSE06 relaxations and searches for lower states under strain of the perfect supercell, in the DFT code, 2 runs (144 atoms): 36 to 37 s each on one H100.", "HSE06 relaxations and searches for lower states under strain of the perfect supercell, in the DFT code, 3 runs (144 atoms): 38 to 68 s each on one H200.", "HSE06 relaxations and searches for lower states under strain, in the DFT code, 3 runs (145 atoms): 141 to 196 s each on one H100.", "DD-r²SCAN relaxation and search for lower states of the perfect supercell, in the DFT code (144 atoms): 47 s on one H200.", "DD-r²SCAN relaxation and search for lower states, in the DFT code, 3 runs (145 atoms): 39 to 50 s each on one H100.", "r²SCAN relaxation and search for lower states of the perfect supercell, in the DFT code (144 atoms): 97 s on 8 vCPUs (AMD EPYC).", "r²SCAN relaxation and search for lower states, in the DFT code, 3 runs (145 atoms): 124 to 224 s each on 8 vCPUs (AMD EPYC 9755)."]}